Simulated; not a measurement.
{"series": "Ordered monolayers: R = 1H,1H,2H,2H-perfluorodecyl; bare Pd(111); 2.54 molecules per nm²", "what_changes": "the head", "about": "These values are gathered from the members' own records, and the series may have further members that aren't given here. A pair of members is compared in the methods that have both. The methods disagree on it if two put it in opposite orders, each by more than any stated margin, and it's otherwise too close to tell if one is within that margin. Signs are counted likewise. A percentage is null where the mean size is within the margin. Agreement between methods doesn't show that they're right.", "quantities": [{"quantity": "the energy of the equation, per molecule, in eV", "methods_and_checks": ["Plane-wave PAW DFT in VASP 6.6.1, at 0 K with no vibrations. rev-vdW-DF2 relaxed the structures, and r²SCAN+rVV10, optB88-vdW and BEEF-vdW are single points on those. These calculations missed our marks against measured monolayers, as their changes of work function are off by 69 to 87%, mostly too negative, and their energies are unchecked. A second, harder search of 55 random layers found a packing over 0.1 eV lower for 3 of them, by up to 0.3 eV (16%). It moved their changes of work function, which depend strongly on the packing, by about 0.14 eV (12%) on average, and by up to 1.6 eV."], "members": [{"member": "R–COOH → RCOO* + ½ H₂", "note": "A run with spin in rev-vdW-DF2, on the relaxations' k-points, kept 0.4 μB a cell, which the values leave out.", "rev-vdW-DF2": -0.89, "r²SCAN+rVV10": -1.22, "optB88-vdW": -1.43, "BEEF-vdW": -0.64}, {"member": "R–NH₂ → RNH₂*", "rev-vdW-DF2": -1.79, "r²SCAN+rVV10": -2.14, "optB88-vdW": -2.23, "BEEF-vdW": -1.42}, {"member": "R–PO(OH)₂ → RPO₃H* + ½ H₂", "note": "A run with spin in rev-vdW-DF2, on the relaxations' k-points, kept 0.9 μB a cell, which the values leave out.", "rev-vdW-DF2": -1.5, "r²SCAN+rVV10": -1.98, "optB88-vdW": -2.08, "BEEF-vdW": -1.16}, {"member": "R–SH → RS* + ½ H₂", "rev-vdW-DF2": -2.35, "r²SCAN+rVV10": -2.71, "optB88-vdW": -2.73, "BEEF-vdW": -1.94}], "agreement": {"margin": 0.1, "all methods": {"on_each_member's_sign": {"agree": 4, "disagree": 0}, "on_each_pair's_order": {"agree": 6, "disagree": 0}}, "r²SCAN+rVV10 against rev-vdW-DF2": {"on_each_member's_sign": {"agree": 4, "disagree": 0}, "on_each_pair's_order": {"agree": 6, "disagree": 0}, "mean_difference": -0.38, "mean_absolute_difference_as_percent_of_the_mean_size": 23.3, "mean_absolute_difference_in_changes_between_members_as_percent_of_their_mean_size": 9.9}, "optB88-vdW against rev-vdW-DF2": {"on_each_member's_sign": {"agree": 4, "disagree": 0}, "on_each_pair's_order": {"agree": 6, "disagree": 0}, "mean_difference": -0.485, "mean_absolute_difference_as_percent_of_the_mean_size": 29.7, "mean_absolute_difference_in_changes_between_members_as_percent_of_their_mean_size": 15.0}, "BEEF-vdW against rev-vdW-DF2": {"on_each_member's_sign": {"agree": 4, "disagree": 0}, "on_each_pair's_order": {"agree": 6, "disagree": 0}, "mean_difference": 0.343, "mean_absolute_difference_as_percent_of_the_mean_size": 21.0, "mean_absolute_difference_in_changes_between_members_as_percent_of_their_mean_size": 10.9}}}, {"quantity": "the change of work function, in eV", "methods_and_checks": ["Plane-wave PAW DFT in VASP 6.6.1, at 0 K with no vibrations. rev-vdW-DF2 relaxed the structures, and r²SCAN+rVV10, optB88-vdW and BEEF-vdW are single points on those. These calculations missed our marks against measured monolayers, as their changes of work function are off by 69 to 87%, mostly too negative, and their energies are unchecked. A second, harder search of 55 random layers found a packing over 0.1 eV lower for 3 of them, by up to 0.3 eV (16%). It moved their changes of work function, which depend strongly on the packing, by about 0.14 eV (12%) on average, and by up to 1.6 eV."], "members": [{"member": "R–COOH → RCOO* + ½ H₂", "note": "A run with spin in rev-vdW-DF2, on the relaxations' k-points, kept 0.4 μB a cell, which the values leave out.", "rev-vdW-DF2": -0.45, "r²SCAN+rVV10": -0.38, "optB88-vdW": -0.41, "BEEF-vdW": -0.27}, {"member": "R–NH₂ → RNH₂*", "rev-vdW-DF2": -1.31, "r²SCAN+rVV10": -1.3, "optB88-vdW": -1.3, "BEEF-vdW": -1.2}, {"member": "R–PO(OH)₂ → RPO₃H* + ½ H₂", "note": "A run with spin in rev-vdW-DF2, on the relaxations' k-points, kept 0.9 μB a cell, which the values leave out.", "rev-vdW-DF2": 0.44, "r²SCAN+rVV10": 0.54, "optB88-vdW": 0.46, "BEEF-vdW": 0.63}, {"member": "R–SH → RS* + ½ H₂", "rev-vdW-DF2": -0.31, "r²SCAN+rVV10": -0.24, "optB88-vdW": -0.28, "BEEF-vdW": -0.15}], "agreement": {"margin": 0.3, "all methods": {"on_each_member's_sign": {"agree": 2, "disagree": 0, "too_close_to_tell": 2}, "on_each_pair's_order": {"agree": 5, "disagree": 0, "too_close_to_tell": 1}}, "r²SCAN+rVV10 against rev-vdW-DF2": {"on_each_member's_sign": {"agree": 3, "disagree": 0, "too_close_to_tell": 1}, "on_each_pair's_order": {"agree": 5, "disagree": 0, "too_close_to_tell": 1}, "mean_difference": 0.0625, "mean_absolute_difference_as_percent_of_the_mean_size": 10.0, "mean_absolute_difference_in_changes_between_members_as_percent_of_their_mean_size": 5.0}, "optB88-vdW against rev-vdW-DF2": {"on_each_member's_sign": {"agree": 3, "disagree": 0, "too_close_to_tell": 1}, "on_each_pair's_order": {"agree": 5, "disagree": 0, "too_close_to_tell": 1}, "mean_difference": 0.025, "mean_absolute_difference_as_percent_of_the_mean_size": 4.0, "mean_absolute_difference_in_changes_between_members_as_percent_of_their_mean_size": 1.9}, "BEEF-vdW against rev-vdW-DF2": {"on_each_member's_sign": {"agree": 2, "disagree": 0, "too_close_to_tell": 2}, "on_each_pair's_order": {"agree": 5, "disagree": 0, "too_close_to_tell": 1}, "mean_difference": 0.16, "mean_absolute_difference_as_percent_of_the_mean_size": 25.5, "mean_absolute_difference_in_changes_between_members_as_percent_of_their_mean_size": 4.8}}}]}